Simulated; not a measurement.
{"film": "amorphous In–Ga–Zn oxide (In:Ga:Zn = 10:1:1)", "defect": "one added F", "series": "Added F atoms in amorphous In–Ga–Zn oxide (In:Ga:Zn = 10:1:1), from site to site", "method": "Plane-wave PAW DFT in our DFT code, at the one k-point (¼, ¼, ¼) and at the film's own fixed lattice. r²SCAN found the structures, with the middle of a smooth cutoff at 330 eV in the searches and then at 540 eV. HSE06, DD-PBE0 and HISS are single points at those structures, at 510 eV. DD-PBE0 has 1/ε∞ = 0.25 of exact exchange, by the film's calculated ε∞, and HISS is a double range-separated hybrid. An even number of electrons was relaxed without spin, and then tested for a lower magnetic state in r²SCAN, but not in the hybrids. \"HSE06, relaxed\" is no single point, but has each structure converged again in HSE06. At each charge DFT relaxed starting structures about the site. Where a first round of those gave a form of the wanted sort, with an even number of electrons, a learned potential proposed more. The lowest form of that sort was taken, which needn't be the lowest in the cell. Where hops were searched, it then settled, step by step, into any lower minimum that it reaches with its charge kept, either over less than 0.2 eV or, if that minimum is no hop away, by a way no higher than its lowest hop. The film wasn't annealed about it. Only the ion F⁻ was searched, between the film's atoms or in the place of an O that it pushes out. The first starts lay within about 3.5 Å of the chosen O, and were followed wherever they relaxed to. A hop moves the defect by over 1.5 Å, or changes which anions are bonded to each other. It keeps its charge all the way, and in r²SCAN has a barrier back of at least 0.15 eV. Ways on which the charge leaves for a band weren't aimed at, and don't count. A move of under 2.5 Å counts only if the ion both loses a metal and gains one. Changing places with an O was hardly searched. A hop may only cross the void that it's in, and leaving that can take several times as much, so the lowest doesn't show how mobile it is. A hop's barrier is r²SCAN's highest saddle over the start, with no zero-point energy or correction for images. Where it has several, those within 0.1 eV of that one were tested too, and some lower ones, as where its prefactor is large. Its rate adds the waiting time over any of them that lengthens the wait by a quarter or more in some method. An untested one may still be the slowest. A rate is along that one way, and counts no time in any minimum but the start. A hop's end may fall further. A single hop may be undone, so these aren't the activation energies of diffusion. Climbing-image nudged elastic bands (NEBs) ran towards the likeliest neighbouring minima. A saddle was sought at each hump, and any that converged was relaxed down both sides, until saddles, or NEBs with no hump, joined the two ends, or a few rounds had run. The lowest hops found are given, with each sort of end in turn. Rates are from harmonic transition-state theory with quantum modes and no thermal expansion, times Skodje and Truhlar's tunnelling factor for a parabolic barrier. A prefactor is one saddle's rate divided by exp(−barrier/kT), so it includes the zero-point energy, which the barrier leaves out. Every method's rate has r²SCAN's prefactor, in which any other mode within 15 cm⁻¹ of zero counts as 15. The modes are the whole cell's, at the lower cutoff. Structures and charges are r²SCAN's. A way that was still unjoined after a few rounds of NEBs was dropped, unless those put it under every joined hop, in which case more were run. In, Ga and Zn count as bonded to O, F or N within 2.65, 2.35 and 2.5 Å, and to Cl within 0.35 more. Two anions are bonded within 2.1 Å, or 2.3 with Cl. A metal's count of O leaves out an added O₂. Its bond to O is broken or made if it passes that length by 0.15 Å on both sides.", "film's_making": "The film is modelled by 7 cubic, periodic and stoichiometric cells of 177 atoms, with no surface and no hydrogen of their own. A learned potential cooled each from a melt, at 30 K/ps from 1,900 to 700 K, at no pressure. Most compositions were cooled more slowly, but those like this one then tend to crystallise. 1 more of this film's cells was dropped for beginning to crystallise. r²SCAN relaxed the cells to zero pressure, though a cube keeps a shear stress of about 1 GPa, and aged them: it put a vacancy (neutral, and +2) or a proton at each O, or a hydride beside each metal atom, relaxed, undid that and relaxed again, and kept any form that was over 0.04 eV lower with no O–O or metal–metal bond. A wider search can still find lower ones. A sputtered or ALD film isn't made so, and its structure may differ.", "known_errors": "At 14 sites of seven such defects in two compositions, r²SCAN's search was repeated with about twice the starts and paths. Two, of F and Cl in an O's place, found lower starts and hadn't ended. Of the others' 14 lowest barriers, eight stayed within 0.05 eV, and six fell, by 3 to 23%, so a lower hop is often missed. Converged again in cells four times as large, in r²SCAN at the lower cutoff, 13 barriers moved by 0.06 eV (root mean square; 4% of their mean), and one of them by about 20%. Another, which moves 26 atoms, didn't converge there. At the same structures, 94 r²SCAN barriers, none of them O₂'s, differed in VASP by 0.05 eV (root mean square; 4% of their mean), and the oxide ion's by 9%. Against the RPA at the same structures, 131 barriers of F, Cl, N₂ and the oxide ion differed by 8% in r²SCAN, 4% in HSE06, 5% in DD-PBE0 and 14% in HISS (root mean squares, over their mean of 1.3 eV). These defects' prefactors weren't tested, and nor was the harmonic approximation.", "lab_check": "We know of no measured barrier or rate that is surely this defect's, so these values are unchecked.", "cell": {"atoms": "In60 Ga6 Zn6 O105", "side_Å": 13.31, "film's_density_g/cm³": 6.57}, "site": "cell 6, site 122, an O that was chosen at random, apart from its cell's others", "charges": [{"charge": "−1", "start": {"it_is": "a fluoride ion", "its_anions": [{"atom": "F", "its_metals_(and_how_many_O_each_has)": "In at 2.14 Å (5 O), In at 2.17 Å (5 O)", "Bader_charge_e": -0.79}]}, "search": "21 relaxations at neighbouring places, 32 NEBs and 23 saddles, some of which may be the same", "hops": [{"hop": "F moves to another place", "its_move_Å": 3.01, "its_metals": {"kept": "none", "lost": "In2", "gained": "In3"}, "saddles_on_the_way": 2, "film's_change": {"furthest_move": "F by 3.01 Å", "move_over_0.5_Å": "1 F, 6 O and 3 In", "bonds_broken": "5 In–O", "bonds_made": "4 In–O and 1 Ga–O"}, "saddle": {"its_unstable_mode_moves_most": "O", "its_anions": [{"atom": "F", "its_metals_(and_how_many_O_each_has)": "In at 2.22 Å (5 O), In at 2.24 Å (5 O)", "Bader_charge_e": -0.79}], "moving_O's_metals": "In at 2.04 Å (5 O), In at 2.06 Å (5 O), In at 2.24 Å (5 O)", "atoms_within_3.5_Å_of_the_moving_O_xyz": "O 0.00 0.00 0.00; In 0.79 -1.67 0.86; In -1.63 1.22 -0.32; In 1.21 0.23 -1.87; F 2.34 1.00 -0.12; O -0.43 1.84 -1.98; O 1.80 -1.76 -1.12; In 1.12 2.18 1.35; O -2.62 0.34 1.35; O 0.08 -1.35 2.87; O -0.94 2.99 0.67; O -2.89 -0.20 -1.41; O -0.19 1.66 2.95", "imaginary_wavenumber_cm⁻¹": 88}, "end": {"it_is": "a fluoride ion", "its_anions": [{"atom": "F", "its_metals_(and_how_many_O_each_has)": "In at 2.18 Å (5 O), In at 2.24 Å (5 O), In at 2.36 Å (5 O)", "Bader_charge_e": -0.81}]}, "end_over_the_start_eV": {"r²SCAN": -0.18, "HSE06": -0.1, "DD-PBE0": -0.1, "HISS": 0.0, "HSE06, relaxed": -0.08}, "barrier_eV": {"r²SCAN": 0.69, "HSE06": 0.74, "DD-PBE0": 0.74, "HISS": 0.9, "HSE06, relaxed": 0.75}, "barrier's_range_across_methods": {"eV": 0.22, "percent_of_their_mean": 28}, "repeats": [{"method": "Exact exchange with RPA correlation in our DFT code, on r²SCAN's orbitals, with a screening cutoff of 200 eV and at the same k-point and structures. The program warns of so coarse a mesh, but in one InGaZnO₄ cell a 2×2×2 one moved a level and two barriers of vacancies or H by under 0.01 eV (about 1% of a barrier).", "barrier_eV": 0.76}], "zero-point_change_eV": -0.02, "other_saddles_that_slow_it": [{"over_r²SCAN's_highest_eV": {"r²SCAN": -0.09, "HSE06": -0.17, "DD-PBE0": -0.17, "HISS": -0.29}, "imaginary_wavenumber_cm⁻¹": 43, "zero-point_change_eV": 0.01, "prefactor_THz": {"100 °C": 2.9, "250 °C": 3.1, "400 °C": 3.2}}], "rates": {"100 °C": {"prefactor_THz": 6.9, "log10_of_the_rate_per_second": {"r²SCAN": 3.5, "HSE06": 2.9, "DD-PBE0": 2.8, "HISS": 0.7, "HSE06, relaxed": 2.7}, "range_in_decades": 2.8}, "250 °C": {"prefactor_THz": 6.5, "log10_of_the_rate_per_second": {"r²SCAN": 6.1, "HSE06": 5.7, "DD-PBE0": 5.6, "HISS": 4.1, "HSE06, relaxed": 5.6}, "range_in_decades": 2.0}, "400 °C": {"prefactor_THz": 6.3, "log10_of_the_rate_per_second": {"r²SCAN": 7.5, "HSE06": 7.2, "DD-PBE0": 7.2, "HISS": 6.1, "HSE06, relaxed": 7.2}, "range_in_decades": 1.5}}, "notes": ["Its rates count the other saddle given too, while the barrier and the prefactor beside them are those of r²SCAN's highest alone. A height over it is from single points at both saddles, as the search left them, with spin tested only at a narrow gap. Relaxed HSE06 takes HSE06's."]}, {"hop": "F moves to another place", "its_move_Å": 2.68, "its_metals": {"kept": "In", "lost": "In", "gained": "In2"}, "saddles_on_the_way": 2, "film's_change": {"furthest_move": "F by 2.68 Å", "move_over_0.5_Å": "1 F, 13 O, 2 In and 1 Ga", "bonds_broken": "7 In–O and 2 Zn–O", "bonds_made": "4 In–O, 1 Ga–O and 1 Zn–O"}, "saddle": {"its_unstable_mode_moves_most": "F", "its_anions": [{"atom": "F", "its_metals_(and_how_many_O_each_has)": "In at 2.18 Å (6 O), In at 2.21 Å (5 O)", "Bader_charge_e": -0.8}], "atoms_within_3.5_Å_of_the_moving_F_xyz": "F 0.00 0.00 0.00; In -0.19 1.51 -1.56; In 0.31 -1.98 -0.94; O 0.82 -2.16 1.05; O 0.30 -0.54 -2.53; O 0.95 2.47 0.17; O -2.22 0.64 -1.49; In 2.48 1.53 1.13; In -3.07 -1.07 -0.55; O -2.28 1.77 1.60; O -1.59 -2.24 -1.89; O 1.80 1.71 -2.24; In -0.60 2.99 1.50", "imaginary_wavenumber_cm⁻¹": 72}, "end": {"it_is": "a fluoride ion", "its_anions": [{"atom": "F", "its_metals_(and_how_many_O_each_has)": "In at 2.21 Å (4 O), In at 2.23 Å (5 O), In at 2.31 Å (6 O)", "Bader_charge_e": -0.8}]}, "end_over_the_start_eV": {"r²SCAN": 0.88, "HSE06": 0.86, "DD-PBE0": 0.86, "HISS": 0.81, "HSE06, relaxed": 0.86}, "barrier_eV": {"r²SCAN": 1.32, "HSE06": 1.17, "DD-PBE0": 1.17, "HISS": 1.01, "HSE06, relaxed": 1.16}, "barrier's_range_across_methods": {"eV": 0.31, "percent_of_their_mean": 27}, "zero-point_change_eV": 0.05, "rates": {"100 °C": {"prefactor_THz": 3.5, "log10_of_the_rate_per_second": {"r²SCAN": -5.2, "HSE06": -3.2, "DD-PBE0": -3.2, "HISS": -1.1, "HSE06, relaxed": -3.1}, "range_in_decades": 4.2}, "250 °C": {"prefactor_THz": 4.7, "log10_of_the_rate_per_second": {"r²SCAN": 0.0, "HSE06": 1.4, "DD-PBE0": 1.4, "HISS": 3.0, "HSE06, relaxed": 1.5}, "range_in_decades": 3.0}, "400 °C": {"prefactor_THz": 5.4, "log10_of_the_rate_per_second": {"r²SCAN": 2.9, "HSE06": 4.0, "DD-PBE0": 4.0, "HISS": 5.2, "HSE06, relaxed": 4.0}, "range_in_decades": 2.3}}, "notes": ["Much of the cell rearranges on the way, so its barrier and prefactor may depend strongly on the cell's size."]}], "barriers_of_the_other_hops_that_were_found,_in_r²SCAN_at_the_lower_cutoff_eV": [1.78, 2.12, 2.58], "notes": ["r²SCAN's search also met a minimum 0.36 eV under the start, with the defect 4.3 Å away and 7 of the atoms moved by over 0.5 Å."]}], "note_on_the_runs": "A run of rough relaxations has up to four, with the time of all and the steps of the longest.", "run_times": ["rough r²SCAN relaxations of a search, in our DFT code, 6 runs (178 atoms): 214 to 1,270 s each on 4 vCPUs (AMD EPYC, AMD EPYC 9755, Intel Xeon).", "rough r²SCAN bands, with their saddles and descents, in our DFT code, 32 runs (178 atoms): 221 to 8,993 s each on 4 vCPUs (AMD EPYC, AMD EPYC 9755, Intel Xeon).", "r²SCAN saddle search and single point, in our DFT code, 2 runs (178 atoms): 294 to 596 s each on 8 vCPUs (AMD EPYC, Intel Xeon).", "single points in HSE06, DD-PBE0, HISS, with the search for lower states, in our DFT code, 4 runs (178 atoms): 41 to 50 s each on one H100.", "HSE06 saddle search and single point, in our DFT code, 2 runs (178 atoms): 35 to 36 s each on one H100.", "r²SCAN relaxation and single point, in our DFT code, 2 runs (178 atoms): 233 to 349 s each on 8 vCPUs (AMD EPYC, AMD EPYC 9755).", "HSE06 relaxation and single point, in our DFT code, 2 runs (178 atoms): 23 to 37 s each on one H100.", "the whole cell's rough r²SCAN force constants, by finite differences, in our DFT code, 4 runs (178 atoms): 229 to 255 s each on one H100.", "single point with r²SCAN, then the RPA, in our DFT code, 2 runs (178 atoms): 352 to 354 s each on one H100.", "single points in r²SCAN, HSE06, DD-PBE0, HISS, with the search for lower states, in our DFT code, 2 runs (178 atoms): 53 to 57 s each on one H100."]}